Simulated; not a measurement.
{"material": "F-43m SiC(110) on Fm-3m Rb₂S(110)", "family": "junctions of semiconductors and insulators", "design": {"substrate": "Rb2S", "film": "SiC", "fit": 1}, "method": "One abrupt interface between two stoichiometric slabs in vacuum, at 0 K, with the film strained to the substrate. Indices are on the axes of each space group's standard setting. Each crystal was relaxed beforehand in r²SCAN+rVV10 in VASP. The learned potential PET-MAD ranked its faces and endings, and with D3 chose the arrangement, and but for magnetic metals and some other magnets set the film's thinning and inner displacements and each slab's far face, which DFT holds as they are. r²SCAN+rVV10 in our DFT code (PAW, 480 eV, dipole correction) relaxed up to 6 Å on each side of the interface, and the same atoms of each slab alone, for up to three pairs of endings. The values are those of the pair with the highest work of separation less the cost of its two cuts, which is the potential's less what the bare slabs gain in DFT. Band edges are those of the unstrained bulk crystals in HSE06, plus any spin–orbit shift from r²SCAN in VASP, lined up by the atoms' potentials in each slab's middle, and followed to the interface along any field there.", "check_against_measurements": {"summary": "The valence offsets were compared with published measurements on 103 pairs, whatever face was measured, and the conduction offsets on 40, many of them derived from measured gaps. They were 0.91 and 0.93 eV off (root mean square). Half of the valence offsets were within 0.38 eV, but 19 missed by over 1 eV, and the worst by 3.9 eV. Sorted afterwards, those with a face that is said to be made neutral by a partly filled plane, or with a warning of a field, did no better than predicting no change, and those with a gap of over 6 eV were about 1.2 eV off. The work and the dipole are unchecked. About a fifth of the library was added after this comparison: most of its magnets, ordered alloys and semimetals, every crystal of over 24 atoms, and those with Pr, Nd or a noble gas.", "properties": {"valence offset": {"bar": "missed, with a mean error in a change of 0.92 eV, against a bar of 0.35 and 1.76 for predicting no change", "least_change_taken_as_resolved": "0.95 eV"}, "conduction offset": {"bar": "missed, with a mean error in a change of 0.70 eV, against a bar of 0.35 and 1.42 for predicting no change", "least_change_taken_as_resolved": "0.95 eV"}}}, "known_limit": "Our DFT code often warns that a k-mesh, which is shifted off Γ, lacks the crystal's symmetry. For 107 bulk crystals with that warning, the HSE06 gaps were within 0.1 eV of VASP's. Its effect on the slabs is untested.", "warnings": ["Nothing tests how far the two crystals would react in time, or whether this interface could be grown. Other faces, endings or oxygen contents can give very different values."], "caution": "Some of these results are doubtful; see the notes after them.", "substrate": {"formula": "Rb2S", "space_group": "Fm-3m", "lattice_lengths_A": [7.717, 7.717, 7.717], "face": "(110)", "cells_in_the_ending": 1, "outer_planes_before_relaxing": "Rb₂S, Rb₂S at 2.7 Å", "on_the_relaxed_bare_face": "each element's outermost atom lies at a depth of 0.0 Å for Rb and 0.2 Å for S", "hse06_gap_eV": 2.96, "r2scan_rvv10_gap_without_spin_orbit_coupling_eV": 2.27, "spin_orbit_coupling_included": true, "bare_ionisation_energy_eV": 4.09, "bare_electron_affinity_eV": 1.13}, "film": {"formula": "SiC", "space_group": "F-43m", "lattice_lengths_A": [4.35, 4.35, 4.35], "face": "(110)", "cells_in_the_ending": 1, "outer_planes_before_relaxing": "SiC, SiC at 1.5 Å", "on_the_relaxed_bare_face": "each element's outermost atom lies at a depth of 0.0 Å for C and 0.2 Å for Si", "note": "The lattice lengths are the unstrained crystal's, and the bare levels the strained film's.", "hse06_gap_eV": 2.22, "r2scan_rvv10_gap_without_spin_orbit_coupling_eV": 1.68, "spin_orbit_coupling_included": false, "bare_ionisation_energy_eV": 6.89, "bare_electron_affinity_eV": 4.67}, "fit": "3 cells of SiC(110) on 1 of Rb₂S(110), with [1-1-2] along [1-10], in 42.1 Å² and 93 atoms; the film is strained by +2.4% and +2.4% in the plane and −0.6% along its normal", "values": {"valence_offset_eV": 0.45, "conduction_offset_eV": -0.29, "work_of_separation_J_per_m2": 1.02, "shortest_distance_across_A": 2.24, "interface_dipole_eV": 3.25, "alignment": "straddling (type I), with the lower conduction edge in SiC and the higher valence edge in SiC"}, "standard_errors": {}, "definitions": {"valence_offset_eV": "The film's valence edge less the substrate's.", "conduction_offset_eV": "The film's conduction edge less the substrate's.", "work_of_separation_J_per_m2": "The energy to part the interface into two relaxed slabs, with the film still strained.", "shortest_distance_across_A": "The shortest distance between an atom of the substrate and one of the film.", "interface_dipole_eV": "How far joining raises the film's levels against the substrate's, from where a common vacuum level puts them."}, "search": ["the learned potential PET-MAD, with D3's dispersion, relaxed 32 placings, and has a work of separation of 1.02 J/m² for this one", "Rb₂S ends, before relaxing and in one cell of its face, in Rb₂S, Rb₂S at 2.7 Å", "SiC ends, before relaxing and in one cell of its face, in SiC, SiC at 1.5 Å"], "other_endings": [], "bonding": "shortest distance across 2.24 Å (Si–S, the film's atom first); contacts within 1.17 times their covalent radii and 0.7 Å of both atoms' shortest: Si–S 2.4 per nm² at 2.24 Å, C–Rb 9.5 per nm² at 3.09–3.23 Å, Si–Rb 4.7 per nm² at 3.10–3.20 Å", "structure": {"cell_A": [[5.457, 0.0, 0.0], [0.0, 7.717, 0.0], [0.0, 0.0, 50.4]], "symbols": "Rb Rb S Rb Rb S Rb Rb S Rb Rb S Rb Rb S Rb Rb S Rb Rb S Si C Si C Si C Si C Si C Si C Si C Si C Si C Si C Si C Si C Si C Si C Si C Si C Si C Si C Si C Si C Si C Si C Si C Si C Si C Si C Si C Si C Si C Si C Si C Si C Si C Si C Si C Si C", "substrate_atoms": 21, "positions_from_the_learned_potential_A": [[2.72, 1.82, 7.48], [2.72, 5.89, 7.48], [5.45, 7.71, 7.71], [5.45, 5.76, 10.3], [5.45, 1.95, 10.3], [2.72, 3.86, 10.15], [2.73, 1.93, 12.98], [2.73, 5.79, 12.98], [0.0, 0.0, 12.98], [0.0, 5.79, 15.71], [0.0, 1.93, 15.71], [2.73, 3.86, 15.71], [2.73, 1.93, 18.44], [2.73, 5.79, 18.44], [0.0, 0.0, 18.44], [5.41, 5.77, 21.13], [0.02, 1.99, 21.21], [2.72, 3.87, 21.1], [2.86, 2.12, 24.01], [2.59, 6.09, 23.52], [0.04, 0.1, 23.97], [0.27, 5.73, 42.71], [4.16, 4.91, 42.92], [3.19, 5.6, 41.51], [1.4, 4.93, 41.48], [0.45, 5.6, 39.91], [4.1, 4.96, 39.93], [3.19, 5.6, 38.4], [1.38, 4.95, 38.4], [0.46, 5.6, 36.88], [4.1, 4.95, 36.87], [3.19, 5.6, 35.35], [1.37, 4.95, 35.35], [0.46, 5.6, 33.82], [4.1, 4.95, 33.82], [3.19, 5.6, 32.29], [1.37, 4.95, 32.29], [0.46, 5.61, 30.76], [4.11, 4.95, 30.78], [3.19, 5.61, 29.28], [1.38, 4.96, 29.23], [0.46, 5.63, 27.66], [4.15, 4.93, 27.73], [3.01, 5.76, 26.56], [1.46, 4.91, 26.23], [2.09, 0.59, 42.71], [0.52, 7.48, 42.92], [5.01, 0.46, 41.51], [3.22, 7.5, 41.48], [2.27, 0.46, 39.91], [0.46, 7.53, 39.93], [5.01, 0.46, 38.4], [3.2, 7.52, 38.4], [2.28, 0.46, 36.88], [0.47, 7.53, 36.87], [5.0, 0.46, 35.35], [3.19, 7.53, 35.35], [2.28, 0.46, 33.82], [0.47, 7.53, 33.82], [5.0, 0.46, 32.29], [3.19, 7.53, 32.29], [2.28, 0.46, 30.75], [0.46, 7.53, 30.74], [5.0, 0.46, 29.19], [3.19, 7.53, 29.23], [2.28, 0.45, 27.65], [0.48, 7.53, 27.62], [4.94, 0.5, 26.09], [3.24, 7.49, 26.23], [3.91, 3.16, 42.71], [2.34, 2.34, 42.92], [1.37, 3.03, 41.51], [5.04, 2.36, 41.48], [4.09, 3.03, 39.91], [2.28, 2.38, 39.93], [1.37, 3.03, 38.4], [5.02, 2.38, 38.4], [4.09, 3.03, 36.88], [2.28, 2.38, 36.87], [1.37, 3.03, 35.35], [5.01, 2.38, 35.35], [4.09, 3.03, 33.82], [2.28, 2.38, 33.82], [1.37, 3.03, 32.29], [5.01, 2.38, 32.29], [4.1, 3.02, 30.76], [2.29, 2.38, 30.77], [1.36, 3.03, 29.26], [5.01, 2.38, 29.23], [4.09, 3.02, 27.67], [2.29, 2.36, 27.69], [1.11, 3.18, 26.53], [5.02, 2.36, 26.21]], "relaxed_positions_A": [[2.72, 1.82, 7.48], [2.72, 5.89, 7.48], [5.45, 7.71, 7.71], [5.45, 5.76, 10.3], [5.45, 1.95, 10.3], [2.72, 3.86, 10.15], [2.73, 1.93, 12.98], [2.73, 5.79, 12.98], [0.0, 0.0, 12.98], [0.0, 5.79, 15.71], [0.0, 1.93, 15.71], [2.73, 3.86, 15.71], [2.73, 1.93, 18.44], [2.73, 5.79, 18.44], [0.0, 0.0, 18.44], [5.42, 5.75, 21.17], [0.01, 1.98, 21.23], [2.73, 3.86, 21.08], [2.84, 2.11, 24.03], [2.62, 6.12, 23.49], [0.02, 0.11, 23.98], [0.27, 5.74, 42.73], [4.16, 4.92, 42.94], [3.19, 5.61, 41.52], [1.4, 4.94, 41.49], [0.46, 5.61, 39.92], [4.1, 4.96, 39.94], [3.19, 5.6, 38.41], [1.38, 4.95, 38.41], [0.46, 5.61, 36.89], [4.1, 4.96, 36.89], [3.19, 5.61, 35.36], [1.38, 4.96, 35.36], [0.46, 5.61, 33.83], [4.1, 4.96, 33.83], [3.19, 5.61, 32.3], [1.38, 4.96, 32.3], [0.46, 5.61, 30.77], [4.11, 4.95, 30.78], [3.18, 5.62, 29.28], [1.37, 4.97, 29.24], [0.46, 5.64, 27.66], [4.15, 4.93, 27.73], [3.02, 5.75, 26.55], [1.45, 4.93, 26.23], [2.09, 0.59, 42.73], [0.53, 7.49, 42.94], [5.01, 0.46, 41.52], [3.22, 7.51, 41.49], [2.27, 0.46, 39.92], [0.46, 7.53, 39.94], [5.01, 0.46, 38.41], [3.2, 7.53, 38.41], [2.28, 0.46, 36.89], [0.47, 7.53, 36.89], [5.01, 0.46, 35.36], [3.19, 7.53, 35.36], [2.28, 0.46, 33.83], [0.47, 7.53, 33.83], [5.01, 0.46, 32.3], [3.19, 7.53, 32.3], [2.28, 0.46, 30.76], [0.47, 7.53, 30.75], [5.01, 0.46, 29.2], [3.19, 7.54, 29.24], [2.28, 0.44, 27.65], [0.48, 7.53, 27.63], [4.95, 0.5, 26.12], [3.24, 7.49, 26.22], [3.91, 3.16, 42.73], [2.34, 2.34, 42.94], [1.37, 3.03, 41.52], [5.04, 2.36, 41.49], [4.09, 3.04, 39.92], [2.28, 2.39, 39.94], [1.37, 3.03, 38.41], [5.02, 2.38, 38.41], [4.1, 3.03, 36.89], [2.29, 2.39, 36.89], [1.37, 3.03, 35.36], [5.01, 2.39, 35.36], [4.1, 3.03, 33.83], [2.29, 2.39, 33.83], [1.37, 3.03, 32.3], [5.01, 2.39, 32.3], [4.1, 3.03, 30.76], [2.29, 2.38, 30.77], [1.35, 3.04, 29.26], [5.0, 2.38, 29.24], [4.1, 3.02, 27.66], [2.3, 2.36, 27.68], [1.13, 3.18, 26.51], [5.03, 2.37, 26.2]], "largest_force_eV_per_A": 0.016}, "notes_on_the_results": {"warnings": ["Alone, the slab of SiC has states deep in its gap, as a face that isn't fully reconstructed does. Its bare levels, the dipole and the work may therefore be far from a real surface's, and so may the line-up where the crystals hardly bond."]}, "run_times": ["structure search with the learned potential PET-MAD and D3 (93 atoms): 279 s on 16 vCPUs (AMD EPYC).", "r²SCAN+rVV10 potentials and edges of a bulk crystal in our DFT code, 2 runs (2 to 3 atoms): 4 to 6 s each on 16 vCPUs (AMD EPYC, Intel Xeon).", "HSE06 band edges of a bulk crystal in our DFT code, 2 runs (2 to 3 atoms): 5 to 8 s each on 16 vCPUs (AMD EPYC, Intel Xeon).", "r²SCAN+rVV10 relaxation of a slab in our DFT code, 3 runs (21 to 93 atoms): 17 to 96 s each on 16 vCPUs (AMD EPYC, Intel Xeon).", "r²SCAN+rVV10 single point of a slab in our DFT code, 3 runs (21 to 93 atoms): 10 to 49 s each on 16 vCPUs (AMD EPYC, Intel Xeon)."]}